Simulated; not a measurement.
{"property": "how strain changes a point defect's energies", "host": "monoclinic HfO2", "formula": "HfO2", "defect": "Lu on a site of Hf paired with Ta on a site of Hf", "symbol": "Lu_Hf–Ta_Hf", "method": "Plane-wave PAW DFT, in a supercell of 144 sites with one k-point away from Γ, Gaussian smearing of 0.01 eV and no symmetry, at 0 K and without vibrations, dispersion or spin–orbit coupling. Each charge starts from its own lowest site, structure and spin, which a search of many sites, rebonded shapes and random moves had found in r²SCAN and HSE06, without strain and with an older build. HSE06 relaxed the atoms to 0.005 eV/Å without strain, and to 0.01 at each strain of the series. DD-r²SCAN, r²SCAN and HSEsol each moved the atoms again, without strain. Each method has its own lattice and elastic constants, and its cutoff's middle is 510 eV in HSE06, 570 eV in DD-r²SCAN, 570 eV in r²SCAN and 570 eV in HSEsol. DD-r²SCAN is a dielectric-dependent global hybrid on r²SCAN, whose 22.0% of exact exchange is the inverse of r²SCAN's optical permittivity. Each relaxed cell was searched for lower electronic states, with an open shell's net spin held. A strained one starts from the unstrained structure and magnetic order, so another form may come lower under strain. Dipoles come from the stress less the perfect supercell's, averaged over the defect's own symmetry. Charged formation energies have Kumagai and Oba's correction, with r²SCAN's static permittivity and its slope in the strain. Their dipoles take the band edge's own slope, in place of the program's estimated offset.", "known_error": "Against measurements, and as a share of their mean size, HSE06 missed the volumes of 12 dopants in Si, Ge, GaAs and diamond by 20% on average, the pressure shifts of 16 levels in Si, Ge, GaAs and InP by 19%, and the traceless dipoles of 6 defects in Si and diamond by 26%, with every clear sign right. Most of those levels' shifts are largely the band's own. No other host was checked, and so no oxide or nitride.", "definitions": "Strain and stress are positive in tension. The conventional cell's a lies along x and its b in the plane of x and y, and tensors are listed as xx, yy, zz, yz, xz and xy. The elastic dipole is minus the formation energy's slope in the strain, with the atoms' chemical potentials fixed. The relaxation volume is that energy's slope in the pressure, where 1 Å³ is 6.24 meV/GPa. It's the crystal's change of volume at a fixed number of sites. An atom's listed neighbours are only its nearest, and may leave out bonds that are over about a tenth longer. A charged defect's values depend on where its electrons go, and have the Fermi level tied to the valence band's top unless they name the conduction band. Where a strain splits either edge, dipoles and slopes take its mean, while the series takes the highest valence state and the lowest conduction one. Under biaxial strain the crystal is a film on the named plane with a free face, and under uniaxial stress a bar along the named direction with free sides, both by linear elasticity. The values hold only for the printed form and its copies under the host's symmetry. Any form on an unlike site or along an unlike bond wasn't strained, though it can lie close in energy and have slopes of the other sign.", "notes": ["By the search it can also take the charge -2, at which it wasn't strained.", "All the methods share a supercell and k-point that needn't have the host's symmetry. Where an unpaired electron has nearly equal orbitals to choose from, that can pick one or turn the dipole.", "r²SCAN has no value for the charge +1, since a carrier spread over the supercell."], "host_crystal": {"space_group": "P2_1/c", "a_b_c_Å": {"HSE06": [5.127, 5.174, 5.302], "DD-r²SCAN": [5.102, 5.164, 5.274], "r²SCAN": [5.113, 5.182, 5.295], "HSEsol": [5.083, 5.153, 5.247]}, "β_in_HSE06_degrees": 99.6, "volume_per_atom_Å3": {"HSE06": 11.56, "DD-r²SCAN": 11.42, "r²SCAN": 11.53, "HSEsol": 11.3}, "bulk_modulus_GPa": {"HSE06": 209, "DD-r²SCAN": 202, "r²SCAN": 195, "HSEsol": 197}, "elastic_constants_in_HSE06_GPa": {"C11": 358, "C12": 180, "C13": 107, "C15": 45, "C22": 421, "C23": 174, "C25": -9, "C33": 305, "C35": 2, "C44": 97, "C46": -11, "C55": 101, "C66": 141}, "band_gap_eV": {"HSE06": 5.72, "DD-r²SCAN": 6.59, "r²SCAN": 4.59, "HSEsol": 5.64}, "gap_under_pressure_meV_per_GPa": {"HSE06": 0.4, "DD-r²SCAN": 7.8, "r²SCAN": 5.4, "HSEsol": 11.3}, "dipole_to_add_per_unit_charge_for_the_conduction_band_in_HSE06_eV": [0.9, 1.7, -2.1, 0.0, -2.7, 0.0]}, "states": [{"charge": 1, "net_spin_μB": 1, "structure_in_HSE06": {"point_group_within_0.04_Å": "1", "in_words": "One Lu has 7 O at 2.15 to 2.32 Å, and lies on a site of Hf, which in the perfect crystal has 7 neighbours at a mean 2.15 Å. One Ta has 7 O at 1.91 to 2.21 Å, and lies on a site of Hf, which in the perfect crystal has 7 neighbours at a mean 2.15 Å. The largest moments, in μB, are 0.75 on O.", "nearest_atoms_Å": ["Lu -1.45 -1.34 0.20", "Ta 1.44 1.34 -0.20", "O -0.15 0.31 -0.44", "O 0.32 2.78 0.47", "O 0.75 1.95 -2.04", "O 2.07 -0.11 1.16", "O 2.98 2.40 -1.13", "O 0.37 -2.40 0.59", "O -2.16 -2.82 -1.25", "O 2.55 2.32 1.41", "O 2.51 -0.18 -1.39", "O -2.58 -2.85 1.47", "O -3.02 -0.11 1.29", "O -2.57 -0.20 -1.44", "O -0.61 -0.56 2.22"]}, "Bader_charges_and_volumes_in_HSE06": "Lu +2.25 e and 11.3 Å³; Ta +3.10 e and 9.0 Å³; the perfect host's Hf +2.77 e and 9.8 Å³; the perfect host's O -1.39 e and 12.5 Å³", "elastic_dipole_eV": {"HSE06": [2.1, 3.2, 2.7, 0.7, 0.4, -0.5], "DD-r²SCAN": [1.3, 3.5, 1.6, 0.6, 0.6, -1.0], "HSEsol": [0.5, 2.5, 0.2, 0.2, 0.6, -0.5]}, "relaxation_volume_Å3": {"HSE06": 1.9, "DD-r²SCAN": 1.1, "HSEsol": 0.2}, "relaxation_volume_with_the_Fermi_level_at_the_conduction_band_Å3": {"HSE06": 1.9, "DD-r²SCAN": 2.4, "HSEsol": 2.1}, "slopes_of_the_formation_energy": {"meV_per_%_of_biaxial_strain": {"(0 0 1)": {"HSE06": -27, "DD-r²SCAN": -31, "HSEsol": -27}}, "meV_per_%_of_strain_under_uniaxial_stress": {"[1 0 0]": {"HSE06": -3, "DD-r²SCAN": 5, "HSEsol": 8}}}}, {"charge": 0, "net_spin_μB": 0, "structure_in_HSE06": {"point_group_within_0.1_Å": "1", "in_words": "One Lu has 7 O at 2.13 to 2.31 Å, and lies on a site of Hf, which in the perfect crystal has 7 neighbours at a mean 2.15 Å. One Ta has 7 O at 1.91 to 2.21 Å, and lies on a site of Hf, which in the perfect crystal has 7 neighbours at a mean 2.15 Å.", "nearest_atoms_Å": ["Lu -1.45 -1.32 0.22", "Ta 1.44 1.32 -0.23", "O -0.14 0.30 -0.51", "O 0.32 2.75 0.46", "O 2.08 -0.10 1.13", "O 0.76 1.95 -2.07", "O 2.98 2.38 -1.14", "O 0.36 -2.41 0.54", "O 2.51 -0.21 -1.41", "O 2.56 2.32 1.40", "O -2.15 -2.83 -1.25", "O -0.67 -0.61 2.18", "O -3.08 -0.13 1.25", "O -2.60 -2.89 1.45", "O -2.56 -0.21 -1.47"]}, "Bader_charges_and_volumes_in_HSE06": "Lu +2.24 e and 11.2 Å³; Ta +3.09 e and 9.0 Å³", "elastic_dipole_eV": {"HSE06": [1.9, 1.9, 1.8, 0.1, 0.2, 2.3], "DD-r²SCAN": [1.7, 1.8, 1.5, 0.1, 0.2, 2.3], "r²SCAN": [1.7, 1.7, 1.5, 0.1, 0.2, 2.1], "HSEsol": [1.6, 1.6, 1.3, 0.0, 0.2, 2.2]}, "relaxation_volume_Å3": {"HSE06": 1.4, "DD-r²SCAN": 1.2, "r²SCAN": 1.3, "HSEsol": 1.1}, "slopes_of_the_formation_energy": {"meV_per_%_of_biaxial_strain": {"(0 0 1)": {"HSE06": -20, "DD-r²SCAN": -20, "r²SCAN": -19, "HSEsol": -20}}, "meV_per_%_of_strain_under_uniaxial_stress": {"[1 0 0]": {"HSE06": -9, "DD-r²SCAN": -8, "r²SCAN": -8, "HSEsol": -8}}}}, {"charge": -1, "net_spin_μB": 1, "structure_in_HSE06": {"point_group_within_0.04_Å": "1", "in_words": "One Lu has 7 O at 2.14 to 2.35 Å, and lies on a site of Hf, which in the perfect crystal has 7 neighbours at a mean 2.15 Å. One Ta has 7 O at 2.00 to 2.23 Å, and lies on a site of Hf, which in the perfect crystal has 7 neighbours at a mean 2.15 Å. The largest moments, in μB, are 0.69 on Ta.", "nearest_atoms_Å": ["Lu -1.24 0.22 -1.08", "Ta 1.23 -0.21 1.07", "O 0.62 -0.83 -0.73", "O 0.03 -1.66 1.83", "O -0.44 0.92 0.90", "O -0.04 1.81 -1.84", "O 1.84 1.28 2.51", "O 2.88 -1.31 0.11", "O 2.33 -1.22 2.71", "O -1.95 -1.29 -2.56", "O 2.31 1.35 -0.11", "O -2.87 1.39 -0.05", "O -2.39 -1.36 0.14", "O -2.42 1.32 -2.77"]}, "Bader_charges_and_volumes_in_HSE06": "Lu +2.24 e and 11.2 Å³; Ta +2.68 e and 10.4 Å³", "elastic_dipole_eV": {"HSE06": [7.1, 3.2, 2.3, -0.3, -1.3, 0.2], "DD-r²SCAN": [7.9, 3.4, 3.6, -0.4, -1.4, 0.2], "r²SCAN": [6.9, 2.7, 2.8, -0.4, -1.5, 0.1], "HSEsol": [7.8, 2.6, 3.9, -0.5, -1.6, 0.2]}, "relaxation_volume_Å3": {"HSE06": 3.5, "DD-r²SCAN": 4.6, "r²SCAN": 4.0, "HSEsol": 4.9}, "relaxation_volume_with_the_Fermi_level_at_the_conduction_band_Å3": {"HSE06": 3.5, "DD-r²SCAN": 3.3, "r²SCAN": 3.2, "HSEsol": 3.0}, "slopes_of_the_formation_energy": {"meV_per_%_of_biaxial_strain": {"(0 0 1)": {"HSE06": -86, "DD-r²SCAN": -83, "r²SCAN": -74, "HSEsol": -72}}, "meV_per_%_of_strain_under_uniaxial_stress": {"[1 0 0]": {"HSE06": -62, "DD-r²SCAN": -70, "r²SCAN": -64, "HSEsol": -73}}}}], "levels": [{"transition": "(+1/0)", "above_the_valence_band_eV": {"HSE06": 0.3, "DD-r²SCAN": 0.78, "HSEsol": 0.25}, "growth_of_its_distance_from_the_valence_band_meV_per_GPa": {"HSE06": -3, "DD-r²SCAN": 1, "HSEsol": 6}, "growth_of_its_distance_from_the_conduction_band_meV_per_GPa": {"HSE06": 3, "DD-r²SCAN": 7, "HSEsol": 6}}, {"transition": "(0/-1)", "notes": ["These charges' lowest forms are different centres, on unlike sites, along unlike axes or with their parts exchanged. So this level and its shifts hold only if the defect can move from one to the other."], "above_the_valence_band_eV": {"HSE06": 4.79, "DD-r²SCAN": 5.22, "r²SCAN": 4.07, "HSEsol": 4.84}, "growth_of_its_distance_from_the_valence_band_meV_per_GPa": {"HSE06": 13, "DD-r²SCAN": 21, "r²SCAN": 17, "HSEsol": 23}, "growth_of_its_distance_from_the_conduction_band_meV_per_GPa": {"HSE06": -13, "DD-r²SCAN": -13, "r²SCAN": -12, "HSEsol": -12}}], "agreement_of_the_methods": "Each of the defect's volumes and slopes has 3 to 4 methods. Of the 15 that aren't close to zero, they differ on the sign of 2 (the uniaxial slope for the charge +1 on [1 0 0] and the shift of (+1/0) from the valence band), and their range is a median 19% of the largest size. They differ on the order of the charges' volumes.", "series_in_HSE06": {"hydrostatic_pressure": {"volume_change_%": [-1.5, 0.0, 1.5], "pressure_GPa": [3.05, 0.0, -3.16], "band_gap_eV": [5.732, 5.718, 5.723], "charge_+1": {"change_in_formation_energy_meV": [22, 0, -46], "the_same_at_the_conduction_band_meV": [36, 0, -41], "mean_distance_from_Lu_to_its_7_nearest_O_Å": [2.231, 2.241, 2.253], "mean_distance_from_Ta_to_its_5_nearest_O_Å": [2.014, 2.016, 2.019]}, "charge_0": {"change_in_formation_energy_meV": [25, 0, -30], "mean_distance_from_Lu_to_its_7_nearest_O_Å": [2.227, 2.238, 2.25], "mean_distance_from_Ta_to_its_5_nearest_O_Å": [2.011, 2.012, 2.014]}, "charge_-1": {"change_in_formation_energy_meV": [77, 0, -62], "mean_distance_from_Lu_to_its_7_nearest_O_Å": [2.229, 2.24, 2.252], "mean_distance_from_Ta_to_its_7_nearest_O_Å": [2.114, 2.123, 2.133]}, "(+1/0)_above_the_valence_band_eV": [0.304, 0.301, 0.317], "(0/-1)_between_different_centres_above_the_valence_band_eV": [4.839, 4.786, 4.754]}, "biaxial_strain_on_(0 0 1)": {"strain_%": [-2.0, -1.0, 0.0, 1.0, 2.0], "stress_GPa": [-8.91, -4.41, 0.0, 4.24, 8.28], "volume_change_per_unit_strain": 1.08, "band_gap_eV": [5.882, 5.782, 5.718, 5.67, 5.63], "rise_of_the_valence_top_beyond_its_mean_slope_meV": [-37, -8, 0, -7, -28], "charge_+1": {"change_in_formation_energy_meV": [9, 17, 0, -36, -89], "the_same_at_the_conduction_band_meV": [173, 80, 0, -85, -178], "mean_distance_from_Lu_to_its_7_nearest_O_Å": [2.224, 2.233, 2.241, 2.25, 2.26], "mean_distance_from_Ta_to_its_5_nearest_O_Å": [1.999, 2.008, 2.016, 2.024, 2.031]}, "charge_0": {"change_in_formation_energy_meV": [28, 18, 0, -23, -50], "mean_distance_from_Lu_to_its_7_nearest_O_Å": [2.219, 2.228, 2.238, 2.248, 2.258], "mean_distance_from_Ta_to_its_5_nearest_O_Å": [1.996, 2.004, 2.012, 2.019, 2.026]}, "charge_-1": {"change_in_formation_energy_meV": [185, 89, 0, -83, -161], "mean_distance_from_Lu_to_its_7_nearest_O_Å": [2.224, 2.231, 2.24, 2.249, 2.259], "mean_distance_from_Ta_to_its_7_nearest_O_Å": [2.106, 2.114, 2.123, 2.132, 2.141]}, "(+1/0)_above_the_valence_band_eV": [0.32, 0.302, 0.301, 0.315, 0.341], "(0/-1)_between_different_centres_above_the_valence_band_eV": [4.943, 4.858, 4.786, 4.726, 4.675]}, "uniaxial_stress_along_[1 0 0]": {"strain_%": [-1.0, 0.0, 1.0], "stress_GPa": [-2.48, 0.0, 2.59], "volume_change_per_unit_strain": 0.49, "band_gap_eV": [5.737, 5.718, 5.7], "charge_+1": {"change_in_formation_energy_meV": [-2, 0, -8], "the_same_at_the_conduction_band_meV": [17, 0, -26], "mean_distance_from_Lu_to_its_7_nearest_O_Å": [2.239, 2.241, 2.244], "mean_distance_from_Ta_to_its_5_nearest_O_Å": [2.015, 2.016, 2.018]}, "charge_0": {"change_in_formation_energy_meV": [8, 0, -10], "mean_distance_from_Lu_to_its_7_nearest_O_Å": [2.235, 2.238, 2.241], "mean_distance_from_Ta_to_its_5_nearest_O_Å": [2.012, 2.012, 2.014]}, "charge_-1": {"change_in_formation_energy_meV": [62, 0, -63], "mean_distance_from_Lu_to_its_7_nearest_O_Å": [2.238, 2.24, 2.243], "mean_distance_from_Ta_to_its_7_nearest_O_Å": [2.121, 2.123, 2.126]}, "(+1/0)_above_the_valence_band_eV": [0.311, 0.301, 0.3], "(0/-1)_between_different_centres_above_the_valence_band_eV": [4.841, 4.786, 4.733]}}, "run_times": ["HSE06 relaxation and search for lower states of the perfect supercell, in the DFT code (144 atoms): 42 s on one H200.", "HSE06 relaxation and search for lower states, in the DFT code, 3 runs (144 atoms): 45 to 60 s each on one H100.", "HSE06 relaxations and searches for lower states under strain of the perfect supercell, in the DFT code, 2 runs (144 atoms): 76 to 92 s each on one H200.", "HSE06 relaxations and searches for lower states under strain of the perfect supercell, in the DFT code (144 atoms): 138 s on one H100.", "HSE06 relaxations and searches for lower states under strain, in the DFT code, 3 runs (144 atoms): 288 to 420 s each on one H100.", "DD-r²SCAN relaxation and search for lower states of the perfect supercell, in the DFT code (144 atoms): 56 s on one H200.", "DD-r²SCAN relaxation and search for lower states, in the DFT code, 3 runs (144 atoms): 57 to 83 s each on one H100.", "r²SCAN relaxation and search for lower states of the perfect supercell, in the DFT code (144 atoms): 178 s on 16 vCPUs (AMD EPYC).", "r²SCAN relaxation and search for lower states, in the DFT code, 3 runs (144 atoms): 281 to 522 s each on 16 vCPUs (AMD EPYC 9755, Intel Xeon 6975P-C).", "HSEsol relaxation and search for lower states of the perfect supercell, in the DFT code (144 atoms): 58 s on one H100.", "HSEsol relaxation and search for lower states, in the DFT code, 3 runs (144 atoms): 59 to 84 s each on one H100."]}